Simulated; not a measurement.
{"formula": "LaMgInGe2", "space_group": "P3m1", "property": "elastic stiffness", "method": {"name": "r²SCAN, from the stresses under strains of about 2% with the atoms relaxed, at 0 K", "program": "dft", "known_error": "In our tests of r²SCAN on semiconductors and insulators without moments, the bulk modulus was typically 6% from the measured one (167 crystals), and the shear modulus 4%, mostly too high (57). The strained cells have tetrahedra with Blöchl's correction."}, "notes": ["The constants are the independent ones, in Voigt's notation, with x along a and y in the plane of a and b.", "The first three moduli are a polycrystal's, as Hill's means of Reuss's and Voigt's bounds, and they give the sound speeds and the Debye temperature. The hydrostatic bulk modulus is a single crystal's, in the limit of zero pressure. The minimum conductivity is Cahill's estimate of what vibrations alone would carry in the same solid fully disordered, at high temperature, and isn't the crystal's.", "An elastically stable crystal can still have unstable vibrations."], "caution": "The crystal's structure or ground state is in some doubt; see the notes after the results.", "values": {"bulk_modulus_GPa": 62.0, "shear_modulus_GPa": 44.0, "young_modulus_GPa": 107, "poisson_ratio": 0.21, "elastically_stable": true, "elastic_constants_GPa": {"C11": 126, "C12": 30.8, "C13": 34.1, "C33": 108, "C44": 43.6, "C14": 6.5}, "density_g_per_cm3": 5.57, "hydrostatic_bulk_modulus_GPa": 61.9, "bulk_modulus_bounds_GPa": [61.9, 62.1], "shear_modulus_bounds_GPa": [43.5, 44.5], "universal_anisotropy_index": 0.11, "bulk_over_shear_modulus": 1.41, "young_moduli_along_x_y_z_GPa": [111, 111, 93.6], "linear_compressibilities_along_x_y_z_per_TPa": [5.05, 5.05, 6.05], "longitudinal_sound_speed_km_per_s": 4.65, "transverse_sound_speed_km_per_s": 2.81, "mean_sound_speed_km_per_s": 3.11, "debye_temperature_K": 315, "minimum_lattice_thermal_conductivity_W_per_m_K": 0.66}, "structure": {"cell": {"a": 4.474, "c": 7.275}, "sites": [["La", "1a", 0, 0, 0], ["Mg", "1b", "1/3", "2/3", 0.356], ["In", "1c", "2/3", "1/3", 0.6221], ["Ge", "1b", "1/3", "2/3", 0.7571], ["Ge", "1c", "2/3", "1/3", 0.2433]], "relaxed_in": "r²SCAN", "starting_structure": "a guess, made by putting other elements into another crystal's structure, and relaxing or resizing it with learned potentials"}, "ground_state": {"method": "r²SCAN", "program": "dft", "energy_above_hull_meV_per_atom": 0, "magnetic_order": "none"}, "notes_on_the_results": {"notes": ["The remaining notes are on the crystal's structure and ground state.", "In r²SCAN, a gap as narrow as this crystal's is often half the real one, or less."]}, "run_times": {"this_property": ["r²SCAN relaxation in a fixed cell for the elastic constants, 4 runs (5 atoms, 2,250 k-points): from 20 s to 41 s (both of those: 4 steps) on 16 vCPUs, summing to 1.8 min."]}}